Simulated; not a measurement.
{"material": "Fm-3m LaS(100) on Pnma Sb₂S₃(100)", "family": "metals on semiconductors and insulators", "design": {"substrate": "Sb2S3", "film": "LaS", "fit": 1}, "method": "One abrupt interface between two stoichiometric slabs in vacuum, at 0 K, with the film strained to the substrate. Indices are on the axes of each space group's standard setting. Each crystal was relaxed beforehand in r²SCAN+rVV10 in VASP. The learned potential PET-MAD ranked its faces and endings, and with D3 chose the arrangement, and but for magnetic metals and some other magnets set the film's thinning and inner displacements and each slab's far face, which DFT holds as they are. r²SCAN+rVV10 in our DFT code (PAW, 480 eV, dipole correction) relaxed up to 6 Å on each side of the interface, and the same atoms of each slab alone, for up to three pairs of endings. The values are those of the pair with the highest work of separation less the cost of its two cuts, which is the potential's less what the bare slabs gain in DFT. Band edges are those of the unstrained bulk crystals in HSE06, plus any spin–orbit shift from r²SCAN in VASP, lined up by the atoms' potentials in each slab's middle, and followed to the interface along any field there.", "check_against_measurements": {"summary": "The barriers were compared with published measurements on 249 pairs, whatever face was measured and with a pair's two barriers related by its measured gap, and were 0.45 eV off for electrons and 0.53 for holes (root mean square), with the largest misses on wide gaps. Their differences between two substrates under one metal beat predicting none, though for electrons only narrowly without the gaps of over 5 eV, but those between two metals on one substrate didn't: they were 0.44 eV off against 0.38, though 70% of those measured at 0.2 eV or more had the right sign. The works were compared with those of 62 pairs, mostly from liquid drops on ceramics or glass and then raised by 28% (the median by which the solid metals' calculated surface energies exceed their liquids' measured surface tensions), and were 0.76 J/m² too high on average, most of all on nitrides, SiC and diamond, and their differences were worse than predicting none (1.04 against 0.54 J/m²). The dipole is unchecked. Where two metals' barriers were calculated to differ by 0.65 eV or more, the measured difference was typically a third of that, so a ranking of metals is the calculation's, and may not hold in real contacts. The 25 electron barriers that were calculated at 0.6 eV or less, with 1.5 eV or more for holes, were 0.5 eV too low on average. About a fifth of the library was added after this comparison: most of its magnets, ordered alloys and semimetals, every crystal of over 24 atoms, and those with Pr, Nd or a noble gas. Eleven electron barriers with those metals, seven of them Cr's, were then 0.77 eV off, or 0.43 without Cr on BN, which was 2.2 eV too low. Three more were stopped unfinished.", "properties": {"electron barrier": {"bar": "missed, with an error in a change of substrate of 0.63 eV, against a bar of 0.40 and 1.31 for predicting no change", "least_change_taken_as_resolved": "0.65 eV"}, "hole barrier": {"bar": "missed, with an error in a change of substrate of 0.80 eV, against a bar of 0.40 and 1.71 for predicting no change", "least_change_taken_as_resolved": "0.8 eV"}}, "failed": {"a barrier's change between two metals on one substrate": "an error of 0.44 eV, against a bar of 0.40 and 0.38 for predicting no change", "work of separation": "an error in a change of 1.04 J/m², against a bar of 0.45 and 0.54 for predicting no change"}}, "warnings": ["Nothing tests how far the two crystals would react in time, or whether this interface could be grown. Other faces, endings or oxygen contents can give very different values."], "caution": "Some of these results are doubtful; see the notes after them.", "substrate": {"formula": "Sb2S3", "space_group": "Pnma", "lattice_lengths_A": [11.443, 3.839, 11.22], "face": "(100)", "cells_in_the_ending": 1, "outer_planes_before_relaxing": "S, SbS at 0.8 Å, SbS at 1.9 Å, SbS at 2.8 Å", "on_the_relaxed_bare_face": "each element's outermost atom lies at a depth of 0.0 Å for S and 0.7 Å for Sb", "hse06_gap_eV": 1.78, "r2scan_rvv10_gap_without_spin_orbit_coupling_eV": 1.47, "spin_orbit_coupling_included": true, "bare_ionisation_energy_eV": 5.79, "bare_electron_affinity_eV": 4.0}, "film": {"formula": "LaS", "space_group": "Fm-3m", "lattice_lengths_A": [5.866, 5.866, 5.866], "face": "(100)", "cells_in_the_ending": 1, "outer_planes_before_relaxing": "LaS, LaS at 2.9 Å", "on_the_relaxed_bare_face": "each element's outermost atom lies at a depth of 0.0 Å for S and 0.3 Å for La", "note": "The lattice lengths are the unstrained crystal's, and the bare levels the strained film's.", "bare_work_function_eV": 2.06}, "fit": "8 cells of LaS(100) on 3 of Sb₂S₃(100), with [010] along [001], in 129.2 Å² and 184 atoms; the film is strained by −1.8% and −4.4% in the plane and +1.0% along its normal", "values": {"electron_barrier_eV": 0.55, "hole_barrier_eV": 1.23, "work_of_separation_J_per_m2": 1.48, "shortest_distance_across_A": 2.71, "interface_dipole_eV": -2.49}, "standard_errors": {}, "definitions": {"electron_barrier_eV": "The substrate's conduction edge less the Fermi level.", "hole_barrier_eV": "The Fermi level less the substrate's valence edge.", "work_of_separation_J_per_m2": "The energy to part the interface into two relaxed slabs, with the film still strained.", "shortest_distance_across_A": "The shortest distance between an atom of the substrate and one of the film.", "interface_dipole_eV": "How far joining raises the film's levels against the substrate's, from where a common vacuum level puts them."}, "search": ["the learned potential PET-MAD, with D3's dispersion, relaxed 32 placings, and has a work of separation of 1.15 J/m² for this one", "Sb₂S₃ ends, before relaxing and in one cell of its face, in S, SbS at 0.8 Å, SbS at 1.9 Å, SbS at 2.8 Å", "LaS ends, before relaxing and in one cell of its face, in LaS, LaS at 2.9 Å"], "other_endings": [], "bonding": "shortest distance across 2.71 Å (La–S, the film's atom first); contacts within 1.17 times their covalent radii and 0.7 Å of both atoms' shortest: La–S 10.8 per nm² at 2.71–3.09 Å, La–Sb 2.3 per nm² at 3.32–3.90 Å", "structure": {"cell_A": [[0.0, 11.22, 0.0], [-11.517, 0.0, 0.0], [0.0, 0.0, 48.0]], "symbols": "S Sb S S Sb Sb S S Sb S S Sb S S Sb Sb S S Sb S S Sb S S Sb Sb S S Sb S S Sb S S Sb Sb S S Sb S S Sb S S Sb Sb S S Sb S S Sb S S Sb Sb S S Sb S S Sb S S Sb Sb S S Sb S S Sb S S Sb Sb S S Sb S S Sb S S Sb Sb S S Sb S S Sb S S Sb Sb S S Sb S S Sb S S Sb Sb S S Sb S S Sb S S Sb Sb S S Sb S La S La S La S La S La S La S La S La S La S La S La S La S La S La S La S La S La S La S La S La S La S La S La S La S La S La S La S La S La S La S La S La S", "substrate_atoms": 120, "positions_from_the_learned_potential_A": [[-6.73, 2.08, 7.32], [-4.81, 0.43, 8.01], [-4.81, 4.95, 8.06], [-6.72, 9.77, 9.13], [-6.73, 3.83, 9.25], [-4.8, 7.6, 10.0], [-4.8, 1.31, 10.28], [-6.72, 6.25, 11.03], [-6.73, 10.8, 11.37], [-4.8, 9.02, 12.05], [-6.72, 3.47, 13.05], [-4.8, 5.22, 13.7], [-4.8, 0.68, 13.97], [-6.72, 6.98, 14.82], [-6.72, 1.95, 15.07], [-4.8, 9.27, 15.72], [-4.8, 4.24, 15.97], [-6.72, 10.54, 16.81], [-6.72, 6.0, 17.09], [-4.8, 7.75, 17.74], [-6.72, 2.14, 18.77], [-4.8, 0.39, 19.42], [-4.8, 4.93, 19.69], [-6.72, 9.85, 20.54], [-6.72, 3.66, 20.79], [-4.8, 7.56, 21.44], [-4.8, 1.37, 21.69], [-6.72, 6.29, 22.54], [-6.72, 10.83, 22.81], [-4.8, 9.08, 23.46], [-6.9, 3.4, 24.45], [-5.16, 5.22, 24.93], [-4.71, 0.81, 25.49], [-6.76, 6.88, 26.13], [-6.72, 2.11, 26.55], [-4.49, 9.75, 27.17], [-4.92, 4.09, 27.31], [-7.35, 11.2, 28.77], [-6.7, 5.99, 28.44], [-4.76, 7.77, 28.98], [-2.89, 2.08, 7.32], [-0.97, 0.43, 8.01], [-0.97, 4.95, 8.06], [-2.88, 9.77, 9.13], [-2.89, 3.83, 9.25], [-0.96, 7.6, 10.0], [-0.96, 1.31, 10.28], [-2.88, 6.25, 11.03], [-2.89, 10.8, 11.37], [-0.97, 9.02, 12.05], [-2.88, 3.47, 13.05], [-0.96, 5.22, 13.7], [-0.96, 0.68, 13.97], [-2.88, 6.98, 14.82], [-2.88, 1.95, 15.07], [-0.96, 9.27, 15.72], [-0.96, 4.24, 15.97], [-2.88, 10.54, 16.81], [-2.88, 6.0, 17.09], [-0.96, 7.75, 17.74], [-2.88, 2.14, 18.77], [-0.96, 0.39, 19.42], [-0.96, 4.93, 19.69], [-2.88, 9.85, 20.54], [-2.88, 3.66, 20.79], [-0.96, 7.56, 21.44], [-0.96, 1.37, 21.69], [-2.88, 6.29, 22.54], [-2.88, 10.83, 22.81], [-0.96, 9.08, 23.46], [-2.85, 3.38, 24.39], [-1.15, 5.17, 24.55], [-1.04, 0.55, 25.64], [-2.86, 6.65, 26.15], [-2.84, 2.06, 26.55], [-1.71, 8.96, 26.62], [-0.8, 4.09, 28.36], [-3.67, 0.17, 28.87], [-2.91, 5.58, 28.42], [-1.31, 7.76, 28.92], [-10.57, 2.08, 7.32], [-8.65, 0.43, 8.01], [-8.65, 4.95, 8.06], [-10.56, 9.77, 9.13], [-10.56, 3.83, 9.25], [-8.64, 7.6, 10.0], [-8.64, 1.31, 10.28], [-10.56, 6.25, 11.03], [-10.57, 10.8, 11.37], [-8.64, 9.02, 12.05], [-10.56, 3.47, 13.05], [-8.64, 5.22, 13.7], [-8.64, 0.68, 13.97], [-10.56, 6.98, 14.82], [-10.56, 1.95, 15.07], [-8.64, 9.27, 15.72], [-8.64, 4.24, 15.97], [-10.56, 10.54, 16.81], [-10.56, 6.0, 17.09], [-8.64, 7.75, 17.74], [-10.56, 2.14, 18.77], [-8.64, 0.39, 19.42], [-8.64, 4.93, 19.69], [-10.56, 9.85, 20.54], [-10.56, 3.66, 20.79], [-8.64, 7.56, 21.44], [-8.64, 1.37, 21.69], [-10.56, 6.29, 22.54], [-10.56, 10.83, 22.81], [-8.64, 9.08, 23.46], [-10.7, 3.42, 24.61], [-8.91, 5.33, 25.19], [-8.83, 0.68, 25.6], [-10.63, 6.9, 26.28], [-10.73, 1.95, 26.64], [-8.89, 9.88, 27.39], [-8.72, 4.28, 27.54], [-10.75, 10.78, 28.75], [-10.63, 5.99, 28.52], [-8.29, 7.85, 29.15], [-9.14, 3.91, 40.41], [-0.5, 3.91, 40.68], [-0.5, 3.91, 37.58], [-9.14, 3.91, 37.57], [-9.14, 3.89, 34.63], [-0.5, 3.91, 34.5], [-0.52, 3.93, 31.45], [-9.14, 3.81, 31.53], [-9.14, 9.52, 40.41], [-0.5, 9.52, 40.68], [-0.5, 9.52, 37.58], [-9.14, 9.52, 37.57], [-9.14, 9.54, 34.69], [-0.5, 9.53, 34.5], [-0.49, 9.5, 31.09], [-9.14, 9.59, 31.84], [-6.26, 1.11, 40.41], [-9.14, 1.11, 40.68], [-9.14, 1.1, 37.58], [-6.26, 1.1, 37.57], [-6.28, 1.1, 34.66], [-9.15, 1.1, 34.54], [-9.15, 1.0, 30.82], [-6.32, 1.07, 31.72], [-3.38, 3.91, 40.41], [-6.26, 3.91, 40.68], [-6.26, 3.91, 37.58], [-3.38, 3.91, 37.57], [-3.38, 3.91, 34.65], [-6.26, 3.91, 34.54], [-6.27, 3.92, 31.62], [-3.4, 3.91, 31.62], [-6.26, 6.72, 40.41], [-9.14, 6.72, 40.68], [-9.14, 6.71, 37.58], [-6.26, 6.71, 37.57], [-6.25, 6.72, 34.71], [-9.13, 6.72, 34.59], [-9.11, 6.7, 31.63], [-6.24, 6.75, 31.86], [-3.38, 9.52, 40.41], [-6.26, 9.52, 40.68], [-6.26, 9.52, 37.58], [-3.38, 9.52, 37.57], [-3.38, 9.52, 34.7], [-6.26, 9.52, 34.56], [-6.25, 9.48, 30.81], [-3.37, 9.53, 31.85], [-0.5, 1.11, 40.41], [-3.38, 1.11, 40.68], [-3.38, 1.1, 37.58], [-0.5, 1.1, 37.57], [-0.5, 1.11, 34.64], [-3.39, 1.1, 34.52], [-3.42, 1.08, 31.46], [-0.49, 1.09, 31.64], [-0.5, 6.72, 40.41], [-3.38, 6.72, 40.68], [-3.38, 6.71, 37.58], [-0.5, 6.71, 37.57], [-0.5, 6.72, 34.71], [-3.38, 6.72, 34.52], [-3.36, 6.78, 31.4], [-0.46, 6.73, 31.84]], "relaxed_positions_A": [[-6.73, 2.08, 7.32], [-4.81, 0.43, 8.01], [-4.81, 4.95, 8.06], [-6.72, 9.77, 9.13], [-6.73, 3.83, 9.25], [-4.8, 7.6, 10.0], [-4.8, 1.31, 10.28], [-6.72, 6.25, 11.03], [-6.73, 10.8, 11.37], [-4.8, 9.02, 12.05], [-6.72, 3.47, 13.05], [-4.8, 5.22, 13.7], [-4.8, 0.68, 13.97], [-6.72, 6.98, 14.82], [-6.72, 1.95, 15.07], [-4.8, 9.27, 15.72], [-4.8, 4.24, 15.97], [-6.72, 10.54, 16.81], [-6.72, 6.0, 17.09], [-4.8, 7.75, 17.74], [-6.72, 2.14, 18.77], [-4.8, 0.39, 19.42], [-4.8, 4.93, 19.69], [-6.72, 9.85, 20.54], [-6.72, 3.66, 20.79], [-4.8, 7.56, 21.44], [-4.8, 1.37, 21.69], [-6.72, 6.29, 22.54], [-6.72, 10.83, 22.81], [-4.8, 9.08, 23.46], [-6.87, 3.38, 24.47], [-5.1, 5.22, 25.0], [-4.85, 0.59, 25.55], [-6.71, 6.83, 26.28], [-6.58, 2.13, 26.57], [-4.62, 9.73, 27.07], [-4.82, 4.04, 27.22], [-7.24, 11.28, 28.92], [-6.41, 5.98, 28.55], [-4.48, 7.47, 29.04], [-2.89, 2.08, 7.32], [-0.97, 0.43, 8.01], [-0.97, 4.95, 8.06], [-2.88, 9.77, 9.13], [-2.89, 3.83, 9.25], [-0.96, 7.6, 10.0], [-0.96, 1.31, 10.28], [-2.88, 6.25, 11.03], [-2.89, 10.8, 11.37], [-0.97, 9.02, 12.05], [-2.88, 3.47, 13.05], [-0.96, 5.22, 13.7], [-0.96, 0.68, 13.97], [-2.88, 6.98, 14.82], [-2.88, 1.95, 15.07], [-0.96, 9.27, 15.72], [-0.96, 4.24, 15.97], [-2.88, 10.54, 16.81], [-2.88, 6.0, 17.09], [-0.96, 7.75, 17.74], [-2.88, 2.14, 18.77], [-0.96, 0.39, 19.42], [-0.96, 4.93, 19.69], [-2.88, 9.85, 20.54], [-2.88, 3.66, 20.79], [-0.96, 7.56, 21.44], [-0.96, 1.37, 21.69], [-2.88, 6.29, 22.54], [-2.88, 10.83, 22.81], [-0.96, 9.08, 23.46], [-3.07, 3.31, 24.12], [-1.23, 4.82, 25.01], [-0.97, 0.56, 25.46], [-2.87, 6.54, 26.2], [-2.52, 2.35, 26.31], [-1.8, 8.66, 26.64], [-1.11, 2.46, 29.43], [-3.83, -0.21, 29.02], [-1.78, 4.76, 28.85], [-1.22, 7.9, 29.07], [-10.57, 2.08, 7.32], [-8.65, 0.43, 8.01], [-8.65, 4.95, 8.06], [-10.56, 9.77, 9.13], [-10.56, 3.83, 9.25], [-8.64, 7.6, 10.0], [-8.64, 1.31, 10.28], [-10.56, 6.25, 11.03], [-10.57, 10.8, 11.37], [-8.64, 9.02, 12.05], [-10.56, 3.47, 13.05], [-8.64, 5.22, 13.7], [-8.64, 0.68, 13.97], [-10.56, 6.98, 14.82], [-10.56, 1.95, 15.07], [-8.64, 9.27, 15.72], [-8.64, 4.24, 15.97], [-10.56, 10.54, 16.81], [-10.56, 6.0, 17.09], [-8.64, 7.75, 17.74], [-10.56, 2.14, 18.77], [-8.64, 0.39, 19.42], [-8.64, 4.93, 19.69], [-10.56, 9.85, 20.54], [-10.56, 3.66, 20.79], [-8.64, 7.56, 21.44], [-8.64, 1.37, 21.69], [-10.56, 6.29, 22.54], [-10.56, 10.83, 22.81], [-8.64, 9.08, 23.46], [-10.44, 3.29, 24.36], [-8.94, 5.23, 25.28], [-8.8, 0.55, 25.7], [-10.73, 6.84, 26.32], [-10.72, 2.01, 26.43], [-8.85, 10.0, 27.56], [-8.88, 4.25, 27.58], [-10.62, 10.97, 28.99], [-10.77, 6.0, 28.62], [-7.9, 7.89, 29.33], [-8.82, 3.84, 40.63], [-0.18, 3.84, 40.9], [-0.18, 3.84, 37.8], [-8.82, 3.84, 37.8], [-8.83, 3.82, 34.89], [-0.19, 3.83, 34.73], [-0.24, 3.81, 31.69], [-8.84, 3.76, 31.83], [-8.82, 9.45, 40.63], [-0.18, 9.45, 40.9], [-0.18, 9.45, 37.8], [-8.82, 9.45, 37.8], [-8.8, 9.46, 34.91], [-0.17, 9.44, 34.76], [-0.12, 9.43, 31.22], [-8.78, 9.52, 32.05], [-5.94, 1.03, 40.63], [-8.82, 1.03, 40.9], [-8.82, 1.03, 37.8], [-5.94, 1.03, 37.8], [-5.94, 1.01, 34.87], [-8.81, 1.04, 34.76], [-8.88, 0.93, 31.05], [-5.93, 1.01, 31.92], [-3.06, 3.84, 40.63], [-5.94, 3.84, 40.9], [-5.94, 3.84, 37.8], [-3.06, 3.84, 37.8], [-3.08, 3.84, 34.93], [-5.96, 3.83, 34.69], [-5.98, 3.86, 31.79], [-3.17, 3.85, 32.04], [-5.94, 6.64, 40.63], [-8.82, 6.64, 40.9], [-8.82, 6.64, 37.8], [-5.94, 6.64, 37.8], [-5.93, 6.65, 34.93], [-8.81, 6.64, 34.71], [-8.79, 6.67, 31.64], [-5.88, 6.7, 32.07], [-3.06, 9.45, 40.63], [-5.94, 9.45, 40.9], [-5.94, 9.45, 37.8], [-3.06, 9.45, 37.8], [-3.06, 9.45, 34.88], [-5.93, 9.45, 34.82], [-5.84, 9.44, 30.69], [-3.01, 9.47, 32.01], [-0.18, 1.03, 40.63], [-3.06, 1.03, 40.9], [-3.06, 1.03, 37.8], [-0.18, 1.03, 37.8], [-0.18, 1.01, 34.93], [-3.06, 1.03, 34.7], [-2.98, 1.05, 31.26], [-0.13, 0.92, 32.11], [-0.18, 6.64, 40.63], [-3.06, 6.64, 40.9], [-3.06, 6.64, 37.8], [-0.18, 6.64, 37.8], [-0.18, 6.64, 34.94], [-3.05, 6.64, 34.72], [-2.96, 6.67, 31.31], [-0.12, 6.69, 32.09]], "largest_force_eV_per_A": 0.097}, "notes_on_the_results": {"known_limit": "Against measurements of liquid metals on crystals with a gap, this method's works of separation did worse than predicting no change. They are those of ideal, clean faces, and can be many times the measured ones, above all on diamond, SiC and nitrides. ", "warnings": ["The joined cell has rearranged, moving an atom of S in Sb₂S₃ by 2.7 Å, and another search could end elsewhere.", "The crystals have begun to react or mix, and the values include that. These atoms have lost at least half of their shortest bonds to their own crystal, and are bonded to the other: 3 S of Sb₂S₃ (from Sb to La) and 1 Sb of Sb₂S₃ (from S to La)."]}, "run_times": ["structure search with the learned potential PET-MAD and D3 (184 atoms): 345 s on 16 vCPUs (Intel Xeon).", "r²SCAN+rVV10 potentials and edges of a bulk crystal in our DFT code (20 atoms): 6 s on 16 vCPUs (AMD EPYC).", "HSE06 band edges of a bulk crystal in our DFT code (20 atoms): 18 s on 16 vCPUs (AMD EPYC).", "r²SCAN+rVV10 relaxation of a slab in our DFT code, 4 runs (64 to 184 atoms): 72 to 2,318 s each on 16 vCPUs (AMD EPYC, Intel Xeon).", "r²SCAN+rVV10 single point of a slab in our DFT code (184 atoms): 252 s on 60 vCPUs (AMD EPYC).", "r²SCAN+rVV10 single point of a slab in our DFT code, 2 runs (64 to 120 atoms): 82 to 249 s each on 16 vCPUs (AMD EPYC)."]}